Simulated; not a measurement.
{"material": "P4/mmm SrNb₄O₆(001) on P-43n Ag₃PO₄(100)", "family": "metals on semiconductors and insulators", "design": {"substrate": "Ag3PO4", "film": "SrNb4O6", "fit": 1}, "method": "One abrupt interface between two stoichiometric slabs in vacuum, at 0 K, with the film strained to the substrate. Indices are on the axes of each space group's standard setting. Each crystal was relaxed beforehand in r²SCAN+rVV10 in VASP. The learned potential PET-MAD ranked its faces and endings, and with D3 chose the arrangement, and but for magnetic metals and some other magnets set the film's thinning and inner displacements and each slab's far face, which DFT holds as they are. r²SCAN+rVV10 in our DFT code (PAW, 480 eV, dipole correction) relaxed up to 6 Å on each side of the interface, and the same atoms of each slab alone, for up to three pairs of endings. The values are those of the pair with the highest work of separation less the cost of its two cuts, which is the potential's less what the bare slabs gain in DFT. Band edges are those of the unstrained bulk crystals in HSE06, plus any spin–orbit shift from r²SCAN in VASP, lined up by the atoms' potentials in each slab's middle, and followed to the interface along any field there.", "check_against_measurements": {"summary": "The barriers were compared with published measurements on 249 pairs, whatever face was measured and with a pair's two barriers related by its measured gap, and were 0.45 eV off for electrons and 0.53 for holes (root mean square), with the largest misses on wide gaps. Their differences between two substrates under one metal beat predicting none, though for electrons only narrowly without the gaps of over 5 eV, but those between two metals on one substrate didn't: they were 0.44 eV off against 0.38, though 70% of those measured at 0.2 eV or more had the right sign. The works were compared with those of 62 pairs, mostly from liquid drops on ceramics or glass and then raised by 28% (the median by which the solid metals' calculated surface energies exceed their liquids' measured surface tensions), and were 0.76 J/m² too high on average, most of all on nitrides, SiC and diamond, and their differences were worse than predicting none (1.04 against 0.54 J/m²). The dipole is unchecked. Where two metals' barriers were calculated to differ by 0.65 eV or more, the measured difference was typically a third of that, so a ranking of metals is the calculation's, and may not hold in real contacts. The 25 electron barriers that were calculated at 0.6 eV or less, with 1.5 eV or more for holes, were 0.5 eV too low on average. About a fifth of the library was added after this comparison: most of its magnets, ordered alloys and semimetals, every crystal of over 24 atoms, and those with Pr, Nd or a noble gas. Eleven electron barriers with those metals, seven of them Cr's, were then 0.77 eV off, or 0.43 without Cr on BN, which was 2.2 eV too low. Three more were stopped unfinished.", "properties": {"electron barrier": {"bar": "missed, with an error in a change of substrate of 0.63 eV, against a bar of 0.40 and 1.31 for predicting no change", "least_change_taken_as_resolved": "0.65 eV"}, "hole barrier": {"bar": "missed, with an error in a change of substrate of 0.80 eV, against a bar of 0.40 and 1.71 for predicting no change", "least_change_taken_as_resolved": "0.8 eV"}}, "failed": {"a barrier's change between two metals on one substrate": "an error of 0.44 eV, against a bar of 0.40 and 0.38 for predicting no change", "work of separation": "an error in a change of 1.04 J/m², against a bar of 0.45 and 0.54 for predicting no change"}}, "known_limit": "Against measurements of liquid metals on crystals with a gap, this method's works of separation did worse than predicting no change. They are those of ideal, clean faces, and can be many times the measured ones, above all on diamond, SiC and nitrides.", "warnings": ["Nothing tests how far the two crystals would react in time, or whether this interface could be grown. Other faces, endings or oxygen contents can give very different values."], "caution": "Some of these results are doubtful; see the notes after them.", "substrate": {"formula": "Ag3PO4", "space_group": "P-43n", "lattice_lengths_A": [5.982, 5.982, 5.982], "face": "(100)", "cells_in_the_ending": 2, "outer_planes_before_relaxing": "Ag, O₄ at 0.6 Å, Ag₄P₂ at 1.5 Å, O₄ at 2.4 Å", "on_the_relaxed_bare_face": "each element's outermost atom lies at a depth of 0.0 Å for O, 0.0 Å for Ag and 0.9 Å for P", "hse06_gap_eV": 1.77, "r2scan_rvv10_gap_without_spin_orbit_coupling_eV": 0.56, "spin_orbit_coupling_included": true, "bare_ionisation_energy_eV": 6.57, "bare_electron_affinity_eV": 4.8}, "film": {"formula": "SrNb4O6", "space_group": "P4/mmm", "lattice_lengths_A": [4.162, 4.162, 16.19], "face": "(001)", "cells_in_the_ending": 1, "outer_planes_before_relaxing": "SrO, NbO₂ at 2.0 Å", "on_the_relaxed_bare_face": "each element's outermost atom lies at a depth of 0.0 Å for O, 0.3 Å for Sr and 1.9 Å for Nb", "note": "The lattice lengths are the unstrained crystal's, and the bare levels the strained film's.", "bare_work_function_eV": 1.1}, "fit": "4 cells of SrNb₄O₆(001) on 2 of Ag₃PO₄(100), with [010] along [011], in 71.6 Å² and 216 atoms; the film is strained by +1.6% and +1.6% in the plane and −0.7% along its normal", "values": {"electron_barrier_eV": 1.01, "hole_barrier_eV": 0.75, "work_of_separation_J_per_m2": 2.34, "shortest_distance_across_A": 2.31, "interface_dipole_eV": -4.71}, "standard_errors": {"electron_barrier_eV": 0.2, "hole_barrier_eV": 0.2, "interface_dipole_eV": 0.2}, "definitions": {"electron_barrier_eV": "The substrate's conduction edge less the Fermi level.", "hole_barrier_eV": "The Fermi level less the substrate's valence edge.", "work_of_separation_J_per_m2": "The energy to part the interface into two relaxed slabs, with the film still strained.", "shortest_distance_across_A": "The shortest distance between an atom of the substrate and one of the film.", "interface_dipole_eV": "How far joining raises the film's levels against the substrate's, from where a common vacuum level puts them.", "standard_errors": "Rough allowances for tied endings, a field in a slab, charge in r²SCAN's bands or a semimetal's gap on the k-mesh. They aren't statistical, and leave out the method's own error."}, "search": ["the learned potential PET-MAD, with D3's dispersion, relaxed 32 placings of 2 pairs of endings, and has a work of separation of 2.00 J/m² for this one", "Ag₃PO₄(100) is made neutral by a partly filled outer plane, and ends, before relaxing and in 2 cells of its face, in Ag, O₄ at 0.6 Å, Ag₄P₂ at 1.5 Å, O₄ at 2.4 Å", "SrNb₄O₆ ends, before relaxing and in one cell of its face, in SrO, NbO₂ at 2.0 Å"], "other_endings": ["in the same DFT with SrNb₄O₆ ending in NbO₂, Nb₂O at 2.2 Å, which ranks 1.01 J/m² behind: electron barrier 0.40 eV, hole barrier 1.37 eV, dipole −2.04 eV and work of separation 1.35 J/m², with a bare work function of 3.16 eV for SrNb₄O₆ and Nb–O nearest across (its joined cell's furthest atom, of O, moved 2.64 Å; less sure, for charge in r²SCAN's own bands, a rearranged joined cell and a rearranged bare slab)"], "bonding": "shortest distance across 2.31 Å (O–Ag, the film's atom first); contacts within 1.17 times their covalent radii and 0.7 Å of both atoms' shortest: O–Ag 1.4 per nm² at 2.31 Å, Sr–O 15.4 per nm² at 2.34–2.73 Å, Sr–P 4.2 per nm² at 2.99–3.15 Å", "structure": {"cell_A": [[5.982, 5.982, 0.0], [-5.982, 5.982, 0.0], [0.0, 0.0, 53.76]], "symbols": "Ag O O O O Ag Ag P Ag Ag P O O O O Ag Ag O O O O Ag Ag P Ag Ag P O O O O Ag Ag O O O O Ag Ag P Ag Ag P O O O O Ag Ag O O O O Ag Ag P Ag Ag P O O O O Ag Ag O O O O Ag Ag P Ag Ag P O O O O Ag Ag O O O O Ag Ag P Ag Ag P O O O O Ag Ag O O O O Ag Ag P Ag Ag P O O O O Ag Ag O O O O Ag Ag P Ag Ag P O O O O Ag O O Nb Nb Nb O Nb O O O Nb Nb Nb O O Sr O Nb O O O Sr O O Nb Nb Nb O Nb O O O Nb Nb Nb O O Sr O Nb O O O Sr O O Nb Nb Nb O Nb O O O Nb Nb Nb O O Sr O Nb O O O Sr O O Nb Nb Nb O Nb O O O Nb Nb Nb O O Sr O Nb O O O Sr", "substrate_atoms": 128, "positions_from_the_learned_potential_A": [[2.97, 5.97, 7.21], [2.2, 4.0, 7.31], [-1.96, 8.13, 7.36], [1.96, 9.79, 7.37], [3.77, 7.93, 7.3], [-0.01, 10.33, 8.3], [0.01, 7.54, 8.29], [-2.92, 8.98, 8.16], [0.11, 4.35, 8.26], [-0.11, 1.56, 8.26], [2.92, 8.94, 8.17], [-2.1, 9.85, 9.19], [2.02, 2.11, 8.94], [-2.01, 3.83, 8.94], [2.1, 8.08, 9.21], [2.99, 5.97, 10.02], [-2.99, 5.97, 9.64], [0.89, 5.08, 10.4], [-0.94, 6.82, 10.4], [-5.04, 5.12, 10.41], [5.09, 6.86, 10.4], [-1.57, 8.96, 11.28], [1.49, 2.96, 11.19], [-5.95, 5.99, 11.3], [-1.59, 3.01, 11.19], [1.47, 8.96, 11.29], [-0.04, 5.95, 11.29], [-0.85, 11.07, 12.19], [0.9, 0.95, 12.18], [-0.91, 5.02, 12.18], [0.84, 6.85, 12.19], [2.99, 5.98, 12.79], [-2.99, 5.98, 12.79], [2.1, 3.88, 13.39], [-2.1, 8.08, 13.39], [-3.88, 3.88, 13.39], [-2.1, 2.1, 13.39], [-0.0, 10.47, 14.29], [0.0, 7.48, 14.29], [2.99, 2.99, 14.29], [-0.0, 4.49, 14.29], [0.0, 1.5, 14.29], [-2.99, 2.99, 14.29], [3.88, 3.88, 15.18], [-3.88, 8.08, 15.18], [-2.1, 3.88, 15.18], [2.1, 8.08, 15.18], [2.99, 5.98, 15.78], [-2.99, 5.98, 15.78], [0.89, 5.09, 16.39], [-0.89, 6.88, 16.39], [-5.09, 5.09, 16.39], [-0.89, 0.89, 16.39], [-1.5, 8.97, 17.28], [1.5, 2.99, 17.28], [0.0, 0.0, 17.28], [-1.5, 2.99, 17.28], [1.5, 8.97, 17.28], [0.0, 5.98, 17.28], [5.09, 5.09, 18.17], [0.89, 0.89, 18.17], [-0.89, 5.09, 18.17], [0.89, 6.88, 18.17], [2.99, 5.98, 18.77], [-2.99, 5.98, 18.77], [2.1, 3.88, 19.38], [-2.1, 8.08, 19.38], [-3.88, 3.88, 19.38], [-2.1, 2.1, 19.38], [-0.0, 10.47, 20.27], [0.0, 7.48, 20.27], [2.99, 2.99, 20.27], [-0.0, 4.49, 20.27], [0.0, 1.5, 20.27], [-2.99, 2.99, 20.27], [3.88, 3.88, 21.16], [-3.88, 8.08, 21.16], [-2.1, 3.88, 21.16], [2.1, 8.08, 21.16], [2.99, 5.98, 21.77], [-2.99, 5.98, 21.77], [0.89, 5.09, 22.37], [-0.89, 6.88, 22.37], [-5.09, 5.09, 22.37], [-0.89, 0.89, 22.37], [-1.5, 8.97, 23.26], [1.5, 2.99, 23.26], [0.0, 0.0, 23.26], [-1.5, 2.99, 23.26], [1.5, 8.97, 23.26], [0.0, 5.98, 23.26], [5.09, 5.09, 24.15], [0.89, 0.89, 24.15], [-0.89, 5.09, 24.15], [0.89, 6.88, 24.15], [2.99, 5.98, 24.76], [-2.99, 5.98, 24.76], [2.15, 3.8, 25.32], [-1.96, 8.07, 25.43], [-3.76, 3.76, 25.4], [-1.93, 2.0, 25.32], [0.2, 10.14, 26.16], [0.19, 7.03, 26.33], [-2.78, 9.08, 26.26], [0.15, 4.02, 26.1], [0.09, 1.09, 26.38], [-2.77, 2.9, 26.26], [4.09, 4.24, 26.82], [-3.57, 8.36, 27.38], [-1.8, 3.87, 26.97], [2.4, 8.03, 27.24], [3.16, 6.14, 28.28], [-3.68, 6.19, 27.96], [0.07, 6.0, 28.4], [-0.51, 8.42, 28.53], [-0.53, 1.01, 28.58], [-0.28, 3.16, 29.95], [-2.12, 9.75, 29.4], [1.33, 4.17, 28.66], [-0.67, 1.67, 29.94], [-2.16, 4.25, 29.23], [1.2, 9.76, 28.75], [-0.41, 7.12, 29.35], [3.89, 7.43, 30.5], [0.26, 1.02, 31.02], [-1.79, 6.78, 29.96], [0.53, 7.31, 30.56], [-4.05, 5.51, 30.62], [0.46, 1.67, 46.55], [0.46, 10.64, 46.55], [-4.02, 6.17, 46.43], [0.47, 1.66, 44.53], [0.45, 10.64, 44.53], [4.95, 6.16, 44.38], [-4.03, 6.16, 42.34], [0.46, 1.67, 42.34], [0.46, 10.64, 42.34], [4.94, 6.16, 40.31], [0.46, 1.67, 40.23], [0.46, 10.65, 40.23], [-4.03, 6.16, 38.3], [0.46, 1.67, 38.11], [0.46, 10.65, 38.11], [4.97, 5.97, 36.31], [-4.28, 6.22, 36.17], [-4.08, 5.87, 34.25], [0.55, 1.84, 34.25], [0.34, 10.84, 33.97], [-3.49, 6.54, 32.62], [4.53, 5.58, 32.17], [3.45, 4.66, 46.55], [-2.53, 7.65, 46.55], [-1.03, 9.16, 46.43], [3.46, 4.66, 44.53], [-2.54, 7.65, 44.53], [1.95, 3.16, 44.38], [-1.04, 9.15, 42.34], [3.45, 4.66, 42.34], [-2.53, 7.65, 42.34], [1.95, 3.17, 40.31], [3.45, 4.66, 40.23], [-2.53, 7.66, 40.23], [-1.04, 9.15, 38.3], [3.45, 4.67, 38.11], [-2.53, 7.66, 38.11], [1.88, 2.88, 36.26], [-0.68, 9.37, 36.18], [-1.06, 8.84, 34.33], [3.33, 4.57, 34.77], [-2.29, 7.52, 34.86], [-1.71, 9.16, 32.62], [1.6, 2.9, 31.93], [-2.53, 4.66, 46.55], [3.45, 7.65, 46.55], [-1.03, 3.17, 46.43], [-2.52, 4.66, 44.53], [3.45, 7.65, 44.53], [1.95, 9.15, 44.38], [-1.04, 3.17, 42.34], [-2.53, 4.66, 42.34], [3.45, 7.65, 42.34], [1.95, 9.15, 40.31], [-2.53, 4.66, 40.23], [3.45, 7.66, 40.23], [-1.04, 3.17, 38.3], [-2.53, 4.67, 38.11], [3.45, 7.66, 38.11], [1.95, 9.06, 36.38], [-1.14, 3.11, 36.2], [-1.03, 2.9, 34.25], [-2.8, 4.51, 34.52], [3.66, 7.51, 34.0], [-0.87, 3.72, 32.63], [2.17, 8.34, 31.89], [0.46, 7.65, 46.55], [0.46, 4.66, 46.55], [1.96, 6.17, 46.43], [0.47, 7.65, 44.53], [0.45, 4.66, 44.53], [-1.04, 6.16, 44.38], [1.95, 6.16, 42.34], [0.46, 7.65, 42.34], [0.46, 4.66, 42.34], [-1.04, 6.16, 40.31], [0.46, 7.65, 40.23], [0.46, 4.67, 40.23], [1.95, 6.16, 38.3], [0.46, 7.66, 38.11], [0.46, 4.66, 38.11], [-1.07, 5.93, 36.38], [1.99, 6.6, 36.19], [1.94, 5.8, 34.43], [0.43, 7.69, 34.01], [0.48, 4.69, 34.78], [2.0, 5.79, 32.56], [-1.02, 6.16, 32.2]], "relaxed_positions_A": [[2.97, 5.97, 7.21], [2.2, 4.0, 7.31], [-1.96, 8.13, 7.36], [1.96, 9.79, 7.37], [3.77, 7.93, 7.3], [-0.01, 10.33, 8.3], [0.01, 7.54, 8.29], [-2.92, 8.98, 8.16], [0.11, 4.35, 8.26], [-0.11, 1.56, 8.26], [2.92, 8.94, 8.17], [-2.1, 9.85, 9.19], [2.02, 2.11, 8.94], [-2.01, 3.83, 8.94], [2.1, 8.08, 9.21], [2.99, 5.97, 10.02], [-2.99, 5.97, 9.64], [0.89, 5.08, 10.4], [-0.94, 6.82, 10.4], [-5.04, 5.12, 10.41], [5.09, 6.86, 10.4], [-1.57, 8.96, 11.28], [1.49, 2.96, 11.19], [-5.95, 5.99, 11.3], [-1.59, 3.01, 11.19], [1.47, 8.96, 11.29], [-0.04, 5.95, 11.29], [-0.85, 11.07, 12.19], [0.9, 0.95, 12.18], [-0.91, 5.02, 12.18], [0.84, 6.85, 12.19], [2.99, 5.98, 12.79], [-2.99, 5.98, 12.79], [2.1, 3.88, 13.39], [-2.1, 8.08, 13.39], [-3.88, 3.88, 13.39], [-2.1, 2.1, 13.39], [0.0, 10.47, 14.29], [0.0, 7.48, 14.29], [2.99, 2.99, 14.29], [0.0, 4.49, 14.29], [0.0, 1.5, 14.29], [-2.99, 2.99, 14.29], [3.88, 3.88, 15.18], [-3.88, 8.08, 15.18], [-2.1, 3.88, 15.18], [2.1, 8.08, 15.18], [2.99, 5.98, 15.78], [-2.99, 5.98, 15.78], [0.89, 5.09, 16.39], [-0.89, 6.88, 16.39], [-5.09, 5.09, 16.39], [-0.89, 0.89, 16.39], [-1.5, 8.97, 17.28], [1.5, 2.99, 17.28], [0.0, 0.0, 17.28], [-1.5, 2.99, 17.28], [1.5, 8.97, 17.28], [0.0, 5.98, 17.28], [5.09, 5.09, 18.17], [0.89, 0.89, 18.17], [-0.89, 5.09, 18.17], [0.89, 6.88, 18.17], [2.99, 5.98, 18.77], [-2.99, 5.98, 18.77], [2.1, 3.88, 19.38], [-2.1, 8.08, 19.38], [-3.88, 3.88, 19.38], [-2.1, 2.1, 19.38], [0.0, 10.47, 20.27], [0.0, 7.48, 20.27], [2.99, 2.99, 20.27], [0.0, 4.49, 20.27], [0.0, 1.5, 20.27], [-2.99, 2.99, 20.27], [3.88, 3.88, 21.16], [-3.88, 8.08, 21.16], [-2.1, 3.88, 21.16], [2.1, 8.08, 21.16], [2.99, 5.98, 21.77], [-2.99, 5.98, 21.77], [0.89, 5.09, 22.37], [-0.89, 6.88, 22.37], [-5.09, 5.09, 22.37], [-0.89, 0.89, 22.37], [-1.5, 8.97, 23.26], [1.5, 2.99, 23.26], [0.0, 0.0, 23.26], [-1.5, 2.99, 23.26], [1.5, 8.97, 23.26], [0.0, 5.98, 23.26], [5.09, 5.09, 24.15], [0.89, 0.89, 24.15], [-0.89, 5.09, 24.15], [0.89, 6.88, 24.15], [2.99, 5.98, 24.76], [-2.99, 5.98, 24.76], [2.4, 3.77, 25.16], [-1.8, 7.94, 25.4], [-3.74, 3.84, 25.35], [-1.97, 2.0, 25.32], [0.16, 10.22, 26.06], [0.27, 7.35, 26.44], [-2.7, 8.94, 26.16], [0.41, 4.55, 26.34], [0.11, 1.17, 26.42], [-2.74, 2.99, 26.22], [4.15, 3.95, 26.97], [-3.71, 8.14, 27.05], [-1.75, 3.93, 26.92], [2.38, 8.19, 27.25], [2.74, 5.89, 27.71], [-3.34, 6.09, 27.87], [-1.36, 7.44, 28.53], [-0.45, 9.28, 30.06], [-0.98, 0.78, 28.39], [-0.36, 2.79, 29.88], [-4.33, 9.58, 28.73], [0.24, 5.82, 28.81], [-1.02, 1.39, 29.78], [-2.1, 4.16, 29.28], [1.21, 9.78, 28.53], [-1.37, 8.04, 29.93], [3.51, 7.37, 30.32], [-0.21, 0.51, 30.81], [-2.8, 8.43, 30.38], [-0.7, 7.0, 30.9], [-4.11, 5.49, 30.45], [0.27, 1.46, 46.67], [0.27, 10.43, 46.67], [-4.21, 5.95, 46.55], [0.28, 1.45, 44.65], [0.26, 10.43, 44.65], [4.76, 5.95, 44.49], [-4.22, 5.95, 42.46], [0.27, 1.46, 42.46], [0.27, 10.43, 42.46], [4.75, 5.95, 40.43], [0.27, 1.46, 40.34], [0.27, 10.44, 40.34], [-4.22, 5.95, 38.42], [0.27, 1.46, 38.23], [0.27, 10.44, 38.23], [4.8, 5.68, 36.33], [-4.31, 6.11, 36.35], [-4.22, 5.64, 34.45], [0.3, 1.51, 34.43], [0.32, 10.44, 34.54], [-3.89, 6.1, 32.67], [3.85, 4.9, 31.04], [3.26, 4.45, 46.67], [-2.72, 7.44, 46.67], [-1.22, 8.95, 46.55], [3.27, 4.44, 44.65], [-2.73, 7.44, 44.65], [1.76, 2.95, 44.49], [-1.23, 8.94, 42.46], [3.26, 4.45, 42.46], [-2.72, 7.44, 42.46], [1.76, 2.96, 40.43], [3.26, 4.45, 40.34], [-2.72, 7.45, 40.34], [-1.23, 8.94, 38.42], [3.26, 4.45, 38.23], [-2.72, 7.44, 38.23], [1.7, 2.73, 36.33], [-1.04, 9.02, 36.36], [-1.2, 8.66, 34.4], [3.07, 4.34, 34.86], [-2.47, 7.26, 34.68], [-1.56, 9.28, 32.76], [1.11, 2.3, 31.92], [-2.72, 4.45, 46.67], [3.26, 7.44, 46.67], [-1.22, 2.96, 46.55], [-2.71, 4.44, 44.65], [3.26, 7.44, 44.65], [1.76, 8.94, 44.49], [-1.23, 2.96, 42.46], [-2.72, 4.45, 42.46], [3.26, 7.44, 42.46], [1.76, 8.94, 40.43], [-2.72, 4.45, 40.34], [3.26, 7.45, 40.34], [-1.23, 2.96, 38.42], [-2.72, 4.45, 38.23], [3.26, 7.44, 38.23], [1.69, 8.7, 36.3], [-1.12, 3.04, 36.35], [-1.26, 2.6, 34.43], [-2.82, 4.36, 34.66], [3.35, 7.3, 34.61], [-1.22, 3.15, 32.68], [1.5, 8.05, 31.52], [0.27, 7.44, 46.67], [0.27, 4.45, 46.67], [1.77, 5.95, 46.55], [0.28, 7.44, 44.65], [0.26, 4.45, 44.65], [-1.23, 5.95, 44.49], [1.76, 5.95, 42.46], [0.27, 7.44, 42.46], [0.27, 4.45, 42.46], [-1.23, 5.95, 40.43], [0.27, 7.44, 40.34], [0.27, 4.46, 40.34], [1.76, 5.95, 38.42], [0.27, 7.45, 38.23], [0.27, 4.45, 38.23], [-1.16, 5.74, 36.4], [1.57, 6.17, 36.34], [1.79, 5.64, 34.41], [0.32, 7.52, 34.19], [0.23, 4.56, 34.53], [1.91, 5.77, 32.55], [-1.41, 5.56, 32.6]], "largest_force_eV_per_A": 0.033}, "notes_on_the_results": {"warnings": ["Ag₃PO₄'s bare levels, and so the dipole, are those of its partly filled plane, and may be far from a real surface's. So may the line-up, where the crystals hardly bond.", "The Fermi level has reached r²SCAN's own valence band, whose carriers hold it back, so the barriers are less sure. The edges are read just behind the relaxed atoms.", "The joined cell has rearranged, moving an atom of O in Ag₃PO₄ by 3.9 Å and an atom of Sr in SrNb₄O₆ by 1.9 Å, and another search could end elsewhere.", "The crystals have begun to react or mix, and the values include that. These atoms have lost at least half of their shortest bonds to their own crystal, and are bonded to the other: 1 Ag of Ag₃PO₄ (from O to O) and 1 Sr of SrNb₄O₆ (from O to O).", "Alone, the slab of Ag₃PO₄ has rearranged, moving an atom of O by 2.0 Å. Its bare levels are that slab's, and the work is measured against it.", "In the joined cell, through much of the slab of SrNb₄O₆, some distances between neighbours have changed by about 0.3 Å beyond any strain, so it may no longer have the structure that is named."]}, "run_times": ["structure search with the learned potential PET-MAD and D3 (216 atoms): 1,069 s on 16 vCPUs (AMD EPYC).", "r²SCAN+rVV10 potentials and edges of a bulk crystal in our DFT code (16 atoms): 12 s on 16 vCPUs (Intel Xeon).", "HSE06 band edges of a bulk crystal in our DFT code (16 atoms): 15 s on 16 vCPUs (AMD EPYC).", "r²SCAN+rVV10 relaxation of a slab in our DFT code, 5 runs (88 to 216 atoms): 136 to 2,769 s each on 16 vCPUs (AMD EPYC, Intel Xeon).", "r²SCAN+rVV10 single point of a slab in our DFT code, 2 runs (216 atoms): 354 to 360 s each on 60 vCPUs (AMD EPYC, Intel Xeon).", "r²SCAN+rVV10 single point of a slab in our DFT code, 3 runs (88 to 128 atoms): 98 to 197 s each on 16 vCPUs (AMD EPYC, Intel Xeon).", "r²SCAN+rVV10 relaxation of a slab in our DFT code (88 atoms): 655 s on 16 vCPUs (AMD EPYC)."]}